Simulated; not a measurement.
{"formula": "Ba5Al2Si7", "space_group": "C2/m", "property": "plasma frequency and Fermi velocity", "method": {"name": "r²SCAN", "program": "The DFT code and BoltzTraP2 26.3.1", "known_error": "In our tests on 28 metals, its plasma frequencies missed the measured ones by 13% in the median and were mostly too high, most of all in the magnets Fe and FeSn, at 1.7 and 2.6 times the measured."}, "notes": ["BoltzTraP2 interpolated the bands from 578 irreducible k-points. The sums over the Fermi surface are at 300 K, without spin–orbit coupling. The plasma frequency is Drude's, unscreened. All electrons are taken to have one mean free path λ, which isn't calculated. Correlations that make electrons heavier are left out."], "structure": {"cell": {"a": 8.512, "b": 10.365, "c": 18.336, "beta": 103.15}, "sites": [["Ba", "4g", 0, 0.2104, 0], ["Ba", "4h", 0, 0.2495, 0.5], ["Ba", "4i", 0.2577, 0, 0.8563], ["Ba", "8j", 0.1531, 0.2247, 0.2875], ["Al", "4i", 0.2766, 0, 0.57], ["Al", "4i", 0.4228, 0, 0.2359], ["Si", "4i", 0.0729, 0, 0.6465], ["Si", "4i", 0.1494, 0, 0.1427], ["Si", "4i", 0.2059, 0, 0.4317], ["Si", "4i", 0.3203, 0, 0.052], ["Si", "4i", 0.434, 0, 0.37], ["Si", "8j", 0.1515, 0.3235, 0.8585]], "relaxed_in": "r²SCAN", "starting_structure": "a guess, made by putting other elements into another crystal's structure, and relaxing or resizing it with learned potentials"}, "values": {"plasma_frequency_eV": 1.34, "rms_fermi_velocity_1e5_m_per_s": 2.4, "resistivity_times_mean_free_path_1e-16_ohm_m2": 70.8, "lowest_plasma_frequency_eV": 0.99, "highest_plasma_frequency_eV": 1.63, "resistivity_times_mean_free_path_along_best_axis_1e-16_ohm_m2": 54.5, "resistivity_times_mean_free_path_along_worst_axis_1e-16_ohm_m2": 112}, "ground_state": {"method": "r²SCAN", "program": "dft", "energy_above_hull_meV_per_atom": 0, "magnetic_order": "none"}, "notes_on_the_results": {"notes": ["The plasma frequency is 1.63 eV at 4° from a, 1.33 along b and 0.99 at 4° from the normal to the ab plane, with a root mean square of 1.34. On their own k-mesh, these sums have 0.34 states per eV and atom at the Fermi level.", "The resistivity times λ is 54.5 × 10⁻¹⁶ Ω m² at 2° from a, 66.5 along b and 112 at 2° from the normal to the ab plane, with a harmonic mean of 70.8."]}, "run_times": {"this_property": ["r²SCAN single point with band energies, 7 runs (28 atoms, 60 k-points): from 28 s (bands at 39 k-points) to 2.0 min (bands at 320 k-points) on 16 vCPUs (AMD EPYC), summing to 10 min.", "BoltzTraP2, band interpolation and Boltzmann transport, 4 runs (28 atoms, 6 bands): from 3 s (39 irreducible k-points) to 5 s (578 irreducible k-points) on 4 vCPUs (AMD EPYC), summing to 15 s.", "Together these used 2.7 vCPU-hours."]}}